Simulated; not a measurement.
{"formula": "Pd2As2O7", "space_group": "C2/c", "property": "effective masses", "method": {"name": "r²SCAN without spin–orbit coupling or phonons, as the bare bands' conductivity masses, averaged over each edge's carriers at 300 K", "program": "The DFT code and BoltzTraP2 26.3.1"}, "notes": ["A carrier's mass is the harmonic mean over directions.", "The distance to the next band is the least at one k-point, among the states within 0.1 eV of the edge.", "Coordinates of k are in the reciprocal axes of the conventional cell.", "The remaining notes are on the crystal's structure and ground state.", "In our tests on compounds of Rh, Ir, Pd, Pt or Au with oxygen or a halogen, the gap in r²SCAN was typically 30 to 50% narrower than HSE06's, which may itself be too wide."], "caution": "Some of these results are doubtful; see the notes after them.", "values": {"electron_mass_mₑ": 1.6, "electron_masses_by_direction_mₑ": {"at 12° from [101]": 1.1, "along b": 1.9, "at 14° from [10−1]": 2.2}, "electron_density_of_states_mass_mₑ": 2.3, "effective_density_of_conduction_states_at_300_K_per_cm3": 8.8e+19, "conduction_bottom_at": "near k = (0.51, 0, −0.33)", "distance_to_the_next_conduction_band_eV": 0.29, "hole_mass_mₑ": 12, "hole_masses_by_direction_mₑ": {"along b": 9.2, "at 13° from [10−1]": 14, "at 14° from [101]": 15}, "hole_density_of_states_mass_mₑ": 13, "effective_density_of_valence_states_at_300_K_per_cm3": 1.2e+21, "valence_top_at": "near k = (1, 0.4, 0)", "distance_to_the_next_valence_band_eV": 0.0}, "structure": {"cell": {"a": 13.492, "b": 5.304, "c": 8.381, "beta": 97.05}, "sites": [["Pd", "4a", 0, 0, 0], ["Pd", "4c", 0.25, 0.25, 0], ["As", "8f", 0.1136, 0.3854, 0.266], ["O", "4e", 0, 0.5507, 0.25], ["O", "8f", 0.1101, 0.2593, 0.0751], ["O", "8f", 0.1147, 0.1767, 0.4152], ["O", "8f", 0.2016, 0.394, 0.7838]], "relaxed_in": "r²SCAN", "starting_structure": "a guess, made by putting other elements into another crystal's structure, and relaxing or resizing it with learned potentials"}, "ground_state": {"method": "r²SCAN", "program": "dft", "energy_above_hull_meV_per_atom": 52, "magnetic_order": "none"}, "notes_on_the_results": {"notes": ["The gap of these bands, 1.16 eV, is well under HSE06's with spin–orbit coupling, 2.72, so their edges may be other states than the real ones, or have other shapes."], "on_the_method": {"known_error": "We have no test on bands as narrow as its holes', whose masses depend strongly on the functional, and whose real carriers often hop as small polarons."}}, "run_times": {"this_property": ["r²SCAN single point with band energies, 5 runs (22 atoms, 36 k-points): from 11 s (bands at 58 k-points) to 44 s (bands at 296 k-points) on 16 vCPUs, summing to 2.5 min.", "r²SCAN single point with band energies, 2 runs (22 atoms, 36 k-points): 14 s (bands at 2 k-points) and 20 s (bands at 12 k-points) on 4 vCPUs (AMD EPYC).", "BoltzTraP2, band interpolation and Boltzmann transport (22 atoms, 10 bands, 584 irreducible k-points): 31 s on 4 vCPUs (AMD EPYC).", "Together these used 44 vCPU-minutes."]}}